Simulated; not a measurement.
{"formula": "Ag2B2Se3S", "space_group": "C2", "property": "effective masses", "method": {"name": "r²SCAN without spin–orbit coupling or phonons, as the bare bands' conductivity masses, averaged over each edge's carriers at 300 K", "program": "The DFT code and BoltzTraP2 26.3.1", "known_error": "In our tests against HSE06 with spin–orbit coupling, r²SCAN's mean masses were 8% off for the electrons of 12 semiconductors and 13% off for the holes of nine, which were mostly too light."}, "notes": ["A carrier's mass is the harmonic mean over directions.", "The distance to the next band is the least at one k-point, among the states within 0.1 eV of the edge.", "The remaining notes are on the crystal's structure and ground state.", "r²SCAN puts Cu's and Ag's filled d levels too high, so such a compound's gap is typically 0.6 to 1.1 eV too narrow, and can close."], "caution": "The crystal's structure or ground state is in some doubt; see the notes after the results.", "values": {"electron_mass_mₑ": 0.33, "electron_masses_by_direction_mₑ": {"at 29° from the normal to the ab plane": 0.25, "at 29° from a": 0.38, "along b": 0.41}, "electron_density_of_states_mass_mₑ": 0.32, "effective_density_of_conduction_states_at_300_K_per_cm3": 4.5e+18, "conduction_bottom_at": "Γ", "distance_to_the_next_conduction_band_eV": 0.39, "hole_mass_mₑ": 0.91, "hole_masses_by_direction_mₑ": {"along b": 0.76, "normal to the ab plane": 0.86, "along a": 1.2}, "hole_density_of_states_mass_mₑ": 2.3, "effective_density_of_valence_states_at_300_K_per_cm3": 9e+19, "valence_top_at": "Γ", "distance_to_the_next_valence_band_eV": 0.11}, "structure": {"cell": {"a": 10.327, "b": 5.816, "c": 5.63, "beta": 120.14}, "sites": [["Ag", "4c", 0.1112, 0, 0.8799], ["B", "4c", 0.1215, 0.4686, 0.3835], ["Se", "2a", 0, 0.6316, 0], ["Se", "4c", 0.2601, 0.2323, 0.3364], ["S", "2b", 0, 0.3084, 0.5]], "relaxed_in": "r²SCAN", "starting_structure": "a guess, made by putting other elements into a known structure and scaling its cell"}, "ground_state": {"method": "r²SCAN", "program": "dft", "energy_above_hull_meV_per_atom": 64, "magnetic_order": "none"}, "notes_on_the_results": {"notes": ["The remaining notes are on the crystal's structure and ground state.", "The crystal's relaxation moved far from the starting structure."]}, "run_times": {"this_property": ["r²SCAN single point with band energies (8 atoms, 4×4×4 k-mesh, bands at 112 k-points): 19 s on 4 vCPUs (AMD EPYC).", "r²SCAN single point with band energies, 4 runs (8 atoms, 4×4×4 k-mesh): from 8 s to 12 s (both of those: bands at 320 k-points) on 16 vCPUs (AMD EPYC), summing to 42 s.", "BoltzTraP2, band interpolation and Boltzmann transport (8 atoms, 4 bands, 627 irreducible k-points): 11 s on 4 vCPUs (Intel Xeon).", "Together these used 13 vCPU-minutes."]}}